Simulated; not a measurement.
{"title": "Electromigration barriers: the Zr vacancy in ZrSi2", "crystal": {"formula": "ZrSi2", "structure": "C49", "space group": "Cmcm (63)", "r²SCAN conventional cell's edges in Å, and its angles": [3.688, 14.866, 3.666, 90.0, 90.0, 90.0]}, "method": "Plane-wave PAW DFT in our DFT code, in a periodic cell of 96 sites, at the perfect crystal's lattice at 0 K, with no spin–orbit coupling or zero-point energy. The learned potential PET-MAD proposed the starting structures, and gives none of the values. Structures and vibrations are r²SCAN's, without spin, with 0.25 eV of Gaussian smearing and k-points about 0.24 Å⁻¹ apart. Energies are single points on an interpolated mesh that is three times as fine, extrapolated from 0.15 eV of smearing to none, each with a search for lower electronic and magnetic states at 0.30 Å⁻¹. PBEsol and RPBE take those structures, scaled to their own volumes of the crystal. The smooth cutoff's middle is 360 eV in r²SCAN and 360 eV in the others. Each energy is corrected to zero pressure, by r²SCAN's stress and bulk modulus.", "lab_check": "This method missed its lab check. The main method differed from the measured values of 12 energies of vacancies' formation and migration by 12% on average; 5 elements' activation energies of self-diffusion by 3% on average; 5 elements' diffusion coefficients at high temperatures by a factor of 6.9 on average (all too low); 7 tracers' activation energies in compounds by 27% on average (5 too high); and 4 tracers' diffusion coefficients in compounds by a factor of 110 on average (all too low). Those are in Al, Co, Cu, Mo, MoSi2, Ni2Si, Ni3Al, NiAl, TiAl and W, and we found no firm value for Ru, Rh or Ir. Only the compounds' tracers were outside our limits. Compounds were taken as exactly stoichiometric, though a slight excess of one element can move their energies by more than these misses.", "our_tests": "In r²SCAN, in five or six crystals of high symmetry, cells of over twice the size moved 24 single defects' formation energies by 2% on average (0.13 eV at most), and 10 vacancies' barriers by 2% (0.08 eV). One of those cells' 9 searches for an interstitial missed its lowest form, by 0.2 eV. Denser k-points moved such energies by under 1% on average, and prefactors by up to threefold. A second search, on another potential, repeated 20 of 20 defects' barriers, and VASP's single points differed on 13 by under 1% on average (0.04 eV at most). A search can still miss a lower form or route. ", "about": "As this defect travels it carries 1 Zr atom the other way. A migration barrier is the highest saddle of the lowest route found on which the defect advances without end, over the lowest form that has the same atoms, which needn't lie on that route. How much it carries depends on its number too, so the activation energy adds its formation energy, with atoms taken from or given to the bulk. That is an effective energy at 300 °C, with the chemical potentials that the bulk's single defects set at the exact composition. Rates are from classical harmonic transition-state theory, with the forms in equilibrium with each other, and are poor for barriers under about 0.15 eV. All methods use r²SCAN's vibrations of all the free atoms, in which any mode under 1.0 THz counts as that, but for a saddle's unstable one. Diffusion is that of a walk on the listed hops. A hop with no prefactor of its own takes that of r²SCAN's limiting one, and a form with no vibrations of its own takes the entropy of r²SCAN's lowest. The walk's count of parallel paths can be threefold off. The temperatures stand for a working chip, an accelerated test and the hottest step in making its wiring, at zero pressure. The current's force isn't calculated here. Lengths are in Å, volumes in Å³, charges in e and moments in μB. Bader charges are rough, and are left out where the program found their basins unstable.", "search": {"about": "The potential tried hops of near atoms of either element into an empty site, and of two in a chain where one alone fell back. The defect had to stay within about 5 Å across, with at most three further misplaced atoms or empty sites. It sought no saddle over 7 eV. r²SCAN screened the likely hops by single points, and refined the lowest routes by climbing-image elastic bands.", "on the potential": {"forms": 159, "elastic bands": 930}, "in r²SCAN": {"single points": 20, "relaxations": 3, "elastic bands": 4}}, "effective formation energy of its lowest form, eV": {"r²SCAN": 1.1, "PBEsol": 1.26, "RPBE": 1.02, "spread": "0.24 eV, or 21% of their mean size"}, "supercell": [[-7.3756, 0.0, 7.3328], [-7.3756, 0.0, -7.3328], [0.0, -14.8658, -7.3328]], "perfect crystal, in r²SCAN": {"Si": {"mean Bader charge": -0.72, "mean Bader volume": 18.3}, "Zr": {"mean Bader charge": 1.43, "mean Bader volume": 13.7}}, "forms, with energies over each method's lowest": [{"form": 1, "energy, eV": {"r²SCAN": 0.0, "PBEsol": 0.0, "RPBE": 0.0}, "in r²SCAN": {"parts": [{"part": "Zr vacancy", "neighbours": {"Si": "4 at 2.55, 2 at 2.72, 2 at 2.74, 2 at 2.88"}, "neighbours in the perfect cell": {"Si": "4 at 2.72, 4 at 2.82, 2 at 2.98"}, "neighbours' mean Bader charges": {"Si": -0.57}}], "structure": {"elements, in order": "Si64Zr31", "positions": [[-11.0635, -6.6803, -0.9154], [-11.0635, -8.2179, -2.7499], [-11.0634, -3.7149, -2.7497], [-3.6879, -11.2412, -8.3018], [-9.3473, -13.9725, -4.5149], [-9.2072, -0.7049, 0.9567], [-9.2184, -11.1597, -6.4267], [-9.2161, -3.7053, 2.7546], [-7.3797, -6.6787, -4.584], [-7.3756, -8.2181, -6.4162], [-7.3757, -3.7128, -6.4161], [-7.3673, -11.1516, -4.583], [-7.3797, -6.6787, -0.9157], [-7.3826, -8.2149, -2.7498], [-7.3757, -3.7195, -2.7498], [-7.3671, -11.1519, -0.9164], [-7.3716, -6.6787, 2.7488], [-7.3756, -8.2181, 0.9165], [-7.3757, -3.7127, 0.9166], [-7.384, -11.1516, -11.9157], [-5.4043, -13.9726, -8.3172], [-5.4994, -0.6677, -2.7499], [-5.4887, -11.2323, -10.0827], [-5.5354, -3.7052, -0.9214], [-5.5431, -14.1197, -4.5768], [-5.5442, -0.7047, 0.8766], [-5.5331, -11.1597, -6.4053], [-5.534, -3.7047, 2.7431], [-12.9186, -14.1197, -8.2556], [-5.5272, -0.7873, 4.583], [-5.5417, -11.1533, -2.7498], [-12.9096, -3.7047, -0.91], [-3.6878, -6.6701, -4.5889], [-3.6878, -8.2198, -6.42], [-11.0635, -3.7115, 0.9308], [-3.6878, -11.1393, -4.5832], [-3.6879, -6.6702, -0.9108], [-3.6878, -8.1949, -2.7498], [-3.6879, -3.7151, -2.7498], [-11.0634, -11.1394, -8.2492], [-11.0634, -6.6804, -4.5844], [-11.0634, -8.22, -6.4125], [-3.6878, -3.7114, 0.9024], [-11.0637, -11.2421, -4.5298], [-1.9714, -13.973, -8.3173], [-9.252, -0.6681, 4.5829], [-9.2624, -11.2319, -2.7498], [-1.8404, -3.7052, -0.9214], [-9.2083, -14.1197, -11.9096], [-1.8316, -0.705, 0.8766], [-1.8425, -11.1597, -6.4053], [-9.2174, -3.7046, -4.5896], [-9.2083, -14.1197, -8.2556], [-9.2242, -0.7871, -2.7498], [-9.2096, -11.1533, -10.0826], [-9.2174, -3.7046, -0.91], [-7.3715, -6.6788, -8.2485], [-7.3686, -8.215, -10.0826], [-7.3756, -3.7196, 4.583], [-7.3841, -11.1519, -8.2492], [-5.4043, -13.9726, -11.8479], [-12.9198, -0.7049, 0.9566], [-12.9085, -11.1597, -6.4267], [-5.5354, -3.7052, -4.5782], [-11.0635, -1.567, -0.8995], [-9.2187, -5.8614, 0.9183], [-9.2257, -9.0371, -4.5761], [-7.3758, -13.3085, -6.4161], [-7.383, -1.5698, -4.574], [-7.3791, -13.2969, -2.7498], [-7.3829, -1.5697, -0.9256], [-7.3756, -13.3085, -13.749], [-7.3685, -1.5698, 2.7588], [-5.533, -5.8633, -2.7498], [-5.5252, -9.0373, -8.2563], [-5.5326, -5.8614, 0.9149], [-5.5319, -9.0056, -4.5814], [-12.9052, -5.8629, -2.7498], [-5.532, -9.0057, -0.9183], [-3.6878, -13.2898, -6.3867], [-11.0635, -1.5614, 2.7454], [-11.0634, -13.2922, -10.0826], [-3.6879, -1.5613, -0.9122], [-11.0635, -13.2899, -6.4458], [-3.6879, -1.5671, 2.7327], [-1.8426, -5.8633, -2.7498], [-9.2259, -9.0372, -0.9236], [-9.2187, -5.8614, -6.4179], [-1.8437, -9.0057, -4.5815], [-9.2217, -5.8628, -2.7498], [-9.2193, -9.0057, -8.251], [-7.3722, -13.2968, -10.0826], [-7.3685, -1.5698, 6.4071], [-5.5326, -5.8613, -6.4145], [-12.9012, -9.037, -4.5762]]}}}, {"form": 2, "energy, eV": {"r²SCAN": 4.21, "PBEsol": 4.54, "RPBE": 4.09}, "in r²SCAN": {"parts": ["Zr vacancy", "Zr vacancy", {"part": "Zr on Si's site", "site's multiplicity and symmetry": "4, m2m"}, {"part": "Si interstitial", "neighbours": {"Si": "2 at 2.30, 1 at 2.33, 1 at 2.39", "Zr": "1 at 2.65, 2 at 2.80"}}], "the parts' distances from each other, from an antisite's lattice site": [3.67, 2.82, 3.0, 2.82, 4.62, 1.88], "other atoms far off any site, with that distance": [["Zr", 1.03]]}}, {"form": 3, "energy, eV": {"r²SCAN": 4.32, "PBEsol": 4.61, "RPBE": 4.2}, "in r²SCAN": {"parts": ["Zr vacancy", "Zr vacancy", {"part": "Zr on Si's site", "site's multiplicity and symmetry": "4, m2m"}, {"part": "Si interstitial", "neighbours": {"Si": "2 at 2.29, 1 at 2.35, 1 at 2.41", "Zr": "1 at 2.68, 2 at 2.79"}}], "the parts' distances from each other, from an antisite's lattice site": [3.69, 2.82, 2.97, 2.82, 4.58, 1.84], "other atoms far off any site, with that distance": [["Zr", 1.08]]}}], "hops, with energies likewise": [{"hop": 1, "from form": 1, "to form": 3, "moves": ["Zr goes 1.92 Å, from Zr's site to off the sites", "Si goes 1.84 Å, from Si's site to off the sites"], "saddle, eV": {"r²SCAN": 4.53, "PBEsol": 4.77, "RPBE": 4.36}}, {"hop": 2, "from form": 1, "to form": 2, "moves": ["Zr goes 2.01 Å, from Zr's site to off the sites", "Si goes 1.88 Å, from Si's site to off the sites"], "saddle, eV": {"r²SCAN": 4.61, "PBEsol": 4.88, "RPBE": 4.42}}, {"hop": 3, "from form": 3, "to form": 1, "moves": ["Zr goes 2.37 Å, from off the sites to Zr's site", "Si goes 1.91 Å, from off the sites to Si's site"], "saddle, eV": {"r²SCAN": 5.01, "PBEsol": 5.13, "RPBE": 4.8}, "r²SCAN Vineyard prefactor from form 1, THz": 140.0}, {"hop": 4, "from form": 2, "to form": 1, "moves": ["Zr goes 2.36 Å, from off the sites to Zr's site", "Si goes 1.97 Å, from off the sites to Si's site"], "saddle, eV": {"r²SCAN": 5.15, "PBEsol": 5.31, "RPBE": 4.93}, "r²SCAN Vineyard prefactor from form 1, THz": 110.0}], "directions": {"along a": {"the hops in one period of r²SCAN's route, each in some orientation and sense": [3, 1], "limiting hop": {"r²SCAN": 3, "PBEsol": 3, "RPBE": 3}, "migration barrier, eV": {"r²SCAN": 5.01, "PBEsol": 5.13, "RPBE": 4.8, "spread": "0.34 eV, or 7% of their mean size"}, "activation energy, with its formation, eV": {"r²SCAN": 6.11, "PBEsol": 6.39, "RPBE": 5.81, "spread": "0.58 eV, or 9% of their mean size"}, "r²SCAN migration volume": 10.5, "rates": {"r²SCAN unstable mode, i THz": 3.3, "r²SCAN Vineyard prefactor from form 1, in the fixed cell, THz": 140.0, "prefactor with thermal expansion, as used, THz": 2800.0, "log10 of the passages over one such saddle each way, per second, over the number of defects in the lowest form": {"100 °C": {"r²SCAN": -52.2, "PBEsol": -53.9, "RPBE": -49.3, "spread": 4.6}, "300 °C": {"r²SCAN": -28.6, "PBEsol": -29.7, "RPBE": -26.7, "spread": 3.0}, "400 °C": {"r²SCAN": -22.1, "PBEsol": -23.0, "RPBE": -20.5, "spread": 2.5}}}, "log10 of the defect's own diffusion coefficient at 300 °C, in cm²/s": {"r²SCAN": -43.2, "PBEsol": -44.3, "RPBE": -41.3}, "limiting saddle, in r²SCAN": {"moving atoms": [{"element": "Zr", "off the straight line": 0.21, "neighbours": {"Si": "1 at 2.57, 2 at 2.65, 2 at 2.78, 1 at 3.06, 3 at 3.24"}, "Bader charge": 1.48, "Bader volume": 15.8}, {"element": "Si", "off the straight line": 0.09, "neighbours": {"Si": "1 at 2.26, 1 at 2.32, 2 at 2.37", "Zr": "1 at 2.57, 2 at 2.77, 2 at 2.86"}, "Bader charge": -0.72, "Bader volume": 15.9}], "structure": {"elements, in order": "Si64Zr31", "positions": [[-11.0507, -6.554, -0.8557], [-11.0491, -7.8879, -2.7499], [-11.0563, -3.7096, -2.7498], [-3.7024, -11.1329, -7.9225], [-12.8604, -15.6359, -2.7499], [-9.1998, -0.7879, 0.9197], [-9.1627, -11.1641, -6.4864], [-9.1966, -3.7086, 2.7595], [-7.3805, -6.718, -4.5765], [-7.3731, -8.2383, -6.4124], [-7.3583, -3.7133, -6.4178], [-7.519, -11.358, -4.4308], [-7.3805, -6.7181, -0.9232], [-7.4033, -8.281, -2.7499], [-7.3536, -3.7209, -2.7499], [-7.5191, -11.3583, -1.0693], [-7.3605, -6.6804, 2.7394], [-7.3731, -8.2383, 0.9127], [-7.3583, -3.7133, 0.9182], [-7.3787, -11.1347, -11.897], [-5.3888, -14.084, -8.3294], [-1.6134, 0.7872, -4.6244], [-5.6528, -11.2744, -10.0826], [-5.5096, -3.7053, -0.9215], [-5.6501, -13.9914, -4.5407], [-5.4995, -0.6972, 0.9149], [-5.5862, -11.1758, -6.3603], [-5.5131, -3.7079, 2.7434], [-13.0256, -13.9915, -8.2919], [-5.5623, -0.6583, 4.5829], [-5.6069, -11.2578, -2.7498], [-12.8888, -3.708, -0.9103], [-3.6861, -6.6739, -4.5727], [-3.6885, -8.1926, -6.4074], [-11.0469, -3.7112, 0.9315], [-3.6869, -11.1635, -4.5606], [-3.6861, -6.6739, -0.927], [-3.7026, -8.2242, -2.7498], [-3.6674, -3.7257, -2.7499], [-11.0625, -11.1634, -8.272], [-11.0508, -6.5539, -4.644], [-11.0641, -8.1925, -6.4251], [-3.6713, -3.7112, 0.9016], [-11.0779, -11.1328, -4.9101], [-1.6132, -14.0784, -8.2082], [-9.1401, -0.5933, 4.5829], [-10.9941, -10.1498, -2.7499], [-1.8209, -3.7087, -0.9265], [-9.2125, -14.1558, -11.8966], [-1.8242, -0.7878, 0.9133], [-1.7871, -11.1641, -6.346], [-9.2023, -3.6993, -4.5954], [-9.2126, -14.1559, -8.2687], [-9.2079, -0.8293, -2.7499], [-9.2217, -11.1625, -10.0826], [-9.2023, -3.6993, -0.9043], [-7.3605, -6.6804, -8.2392], [-7.3726, -8.193, -10.0826], [-7.3646, -3.7136, 4.5829], [-7.3787, -11.1347, -8.2683], [-5.3889, -14.084, -11.8359], [-12.8751, -0.6972, 0.9181], [-12.9618, -11.1758, -6.4721], [-5.5096, -3.7054, -4.5783], [-11.0573, -1.575, -0.9201], [-9.1961, -5.8571, 0.9309], [-9.2484, -9.0523, -4.5976], [-7.3128, -13.3208, -6.5328], [-7.3451, -1.5773, -4.5772], [-10.0324, -12.5301, -2.7499], [-7.3451, -1.5773, -0.9226], [-7.3127, -13.3208, -13.6324], [-7.3404, -1.5716, 2.7315], [-5.5309, -5.8717, -2.7499], [-5.5091, -9.007, -8.2633], [-5.5382, -5.8604, 0.8957], [-5.5456, -9.057, -4.5662], [-12.9099, -5.8394, -2.7499], [-5.5456, -9.057, -0.9335], [-3.6329, -13.3375, -6.4184], [-11.0288, -1.5767, 2.7547], [-11.0602, -13.3131, -10.0826], [-3.6531, -1.5767, -0.9216], [-11.0085, -13.3375, -6.4141], [-3.6817, -1.575, 2.7531], [-1.8293, -5.8708, -2.7499], [-9.2484, -9.0524, -0.9021], [-9.1961, -5.8571, -6.4306], [-1.8416, -9.0059, -4.571], [-9.2016, -5.8411, -2.7498], [-9.2172, -9.0059, -8.2615], [-7.3681, -13.3358, -10.0827], [-7.3404, -1.5716, 6.4343], [-5.5382, -5.8605, -6.3954], [-12.8847, -9.007, -4.5691]]}}}, "along b": "The search found no route that advances without end.", "along c": {"the hops in one period of r²SCAN's route, each in some orientation and sense": [4, 2], "limiting hop": {"r²SCAN": 4, "PBEsol": 4, "RPBE": 4}, "migration barrier, eV": {"r²SCAN": 5.15, "PBEsol": 5.31, "RPBE": 4.93, "spread": "0.38 eV, or 7% of their mean size"}, "activation energy, with its formation, eV": {"r²SCAN": 6.25, "PBEsol": 6.57, "RPBE": 5.94, "spread": "0.62 eV, or 10% of their mean size"}, "r²SCAN migration volume": 12.0, "rates": {"r²SCAN unstable mode, i THz": 3.9, "r²SCAN Vineyard prefactor from form 1, in the fixed cell, THz": 110.0, "prefactor with thermal expansion, as used, THz": 3600.0, "log10 of the passages over one such saddle each way, per second, over the number of defects in the lowest form": {"100 °C": {"r²SCAN": -54.0, "PBEsol": -56.2, "RPBE": -51.0, "spread": 5.2}, "300 °C": {"r²SCAN": -29.7, "PBEsol": -31.1, "RPBE": -27.8, "spread": 3.3}, "400 °C": {"r²SCAN": -23.0, "PBEsol": -24.2, "RPBE": -21.3, "spread": 2.9}}}, "log10 of the defect's own diffusion coefficient at 300 °C, in cm²/s": {"r²SCAN": -44.3, "PBEsol": -45.7, "RPBE": -42.3}, "limiting saddle, in r²SCAN": {"moving atoms": [{"element": "Zr", "off the straight line": 0.18, "neighbours": {"Si": "1 at 2.55, 2 at 2.62, 2 at 2.78, 1 at 3.19"}, "Bader charge": 1.48, "Bader volume": 15.9}, {"element": "Si", "off the straight line": 0.09, "neighbours": {"Si": "1 at 2.26, 1 at 2.31, 2 at 2.39", "Zr": "1 at 2.55, 2 at 2.77, 2 at 2.87"}, "Bader charge": -0.71, "Bader volume": 15.9}], "structure": {"elements, in order": "Si64Zr31", "positions": [[-11.0635, -6.5282, -0.8783], [-11.0635, -7.8874, -2.7574], [-11.0635, -3.7018, -2.755], [-3.6873, -11.2671, -8.1253], [-12.8857, -15.5835, -2.7961], [-9.2163, -0.7445, 0.8443], [-9.3457, -11.3202, -6.289], [-9.2136, -3.7042, 2.7374], [-7.3825, -6.6942, -4.591], [-7.3857, -8.2332, -6.4209], [-7.3834, -3.7178, -6.4377], [-7.3081, -11.1625, -4.6355], [-7.3723, -6.6896, -0.9217], [-7.3538, -8.2169, -2.7521], [-7.3657, -3.7189, -2.7687], [-7.308, -11.1626, -0.8551], [-7.3689, -6.6941, 2.7418], [-7.3657, -8.233, 0.9118], [-7.3679, -3.7178, 0.8951], [-7.4432, -11.1624, -11.9684], [-5.4301, -14.0874, -8.3326], [-1.8458, 0.7518, -4.7133], [-5.8677, -11.1242, -10.0656], [-5.5369, -3.7182, -0.9427], [-5.5347, -14.1502, -4.6046], [-5.5319, -0.7734, 0.8729], [-5.532, -11.1487, -6.4271], [-5.5347, -3.7025, 2.7279], [-12.8032, -13.9859, -8.1909], [-5.545, -0.7199, 4.6048], [-5.5031, -11.1625, -2.754], [-12.9159, -3.7009, -0.9246], [-3.6878, -6.6684, -4.5789], [-3.6879, -8.1621, -6.4301], [-11.0635, -3.7132, 0.9007], [-3.6878, -11.1484, -4.5911], [-3.6878, -6.7007, -0.9157], [-3.6878, -8.2262, -2.7458], [-3.6878, -3.7174, -2.7829], [-11.0634, -11.2724, -8.1533], [-11.0635, -6.5591, -4.6514], [-11.0634, -8.2451, -6.3913], [-3.6878, -3.715, 0.89], [-8.8838, -11.1242, -2.7324], [-1.9456, -14.0873, -8.3326], [-9.2412, -0.7175, 4.5366], [-11.0637, -10.1461, -2.8169], [-1.8388, -3.7181, -0.9426], [-9.2165, -14.1502, -11.9374], [-1.8437, -0.7734, 0.8729], [-1.8434, -11.1486, -6.4269], [-9.2166, -3.7025, -4.6049], [-9.3236, -13.9861, -8.1909], [-9.2063, -0.7201, -2.728], [-9.2482, -11.1625, -10.0868], [-9.2111, -3.7009, -0.9247], [-7.379, -6.6897, -8.2544], [-7.3976, -8.217, -10.085], [-7.3856, -3.7188, 4.564], [-7.443, -11.1626, -8.1879], [-5.5298, -14.1144, -12.0459], [-12.9106, -0.7445, 0.8443], [-12.7813, -11.32, -6.2894], [-5.5377, -3.7043, -4.5955], [-11.0634, -1.5748, -0.9515], [-9.2035, -5.8552, 0.9191], [-9.2092, -9.0459, -4.5609], [-7.3058, -13.3246, -6.4798], [-7.3831, -1.5754, -4.6046], [-7.3708, -13.3286, -2.7814], [-7.3565, -1.5892, -0.9466], [-7.4454, -13.3246, -13.8126], [-7.3682, -1.5753, 2.7282], [-5.5307, -5.8713, -2.7595], [-5.5162, -8.999, -8.2633], [-5.5449, -5.8651, 0.8913], [-5.5165, -9.0064, -4.5958], [-12.9206, -5.8394, -2.7621], [-5.5093, -9.0489, -0.8985], [-3.6878, -13.3259, -6.4119], [-11.0634, -1.5536, 2.7131], [-11.0634, -13.3023, -10.121], [-3.6878, -1.5902, -0.9342], [-11.0634, -12.537, -3.7162], [-3.6878, -1.5737, 2.7398], [-1.8449, -5.8713, -2.7595], [-9.235, -8.999, -0.9304], [-9.2064, -5.8651, -6.4415], [-1.8593, -9.0063, -4.5958], [-9.2064, -5.8394, -2.7621], [-9.242, -9.0489, -8.2312], [-7.3805, -13.3286, -10.1142], [-7.3948, -1.5892, 6.3862], [-5.5478, -5.8553, -6.4137], [-12.9178, -9.0456, -4.5612]]}}}}, "for reference, copper's vacancy, calculated alike": {"migration barrier, eV": {"r²SCAN": 0.81, "PBEsol": 0.82, "RPBE": 0.69}, "activation energy, with its formation, eV": {"r²SCAN": 1.96, "PBEsol": 2.07, "RPBE": 1.68}}, "doubts": ["Some of these results are doubtful; see the notes after them."], "notes_on_the_results": {"doubts": ["The potential's search left paths untried or unsettled that might be lower."]}, "run_times": ["r²SCAN relaxation of the crystal, and its stresses in each functional, in our DFT code (6 atoms): 92 s on 16 vCPUs (AMD EPYC).", "r²SCAN relaxation in our DFT code (96 atoms): 10 s on 16 vCPUs (AMD EPYC).", "r²SCAN single point, with a search for lower electronic states, in our DFT code, 7 runs (95 to 96 atoms): 16 to 25 s each on one H200.", "PBEsol single point, with a search for lower electronic states, in our DFT code, 7 runs (95 to 96 atoms): 15 to 22 s each on one H200.", "RPBE single point, with a search for lower electronic states, in our DFT code, 8 runs (95 to 96 atoms): 12 to 19 s each on one H200.", "r²SCAN vibrations in our DFT code, 5 runs (95 to 96 atoms): 11 to 187 s each on one H200.", "search for forms and paths on a learned potential (95 atoms): 7,330 s on 16 vCPUs (Intel Xeon).", "r²SCAN single points on proposed structures in our DFT code, 4 runs (95 atoms): 48 to 123 s each on 16 vCPUs (AMD EPYC).", "r²SCAN relaxation in our DFT code, 3 runs (95 atoms): 9 s each on one H200.", "r²SCAN climbing-image elastic band in our DFT code, 4 runs (95 atoms): 19 to 28 s each on one H200.", "PBEsol single point, with a search for lower electronic states, in our DFT code (95 atoms): 14 s on one H100.", "r²SCAN single point, with a search for lower electronic states, in our DFT code (95 atoms): 21 s on one H100."]}